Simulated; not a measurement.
{"formula": "Ca2Ir3In9", "space_group": "Cmcm", "property": "plasma frequency and Fermi velocity", "method": {"name": "r²SCAN", "program": "The DFT code and BoltzTraP2 26.3.1", "known_error": "In our tests on 28 metals, its plasma frequencies missed the measured ones by 13% in the median and were mostly too high, most of all in the magnets Fe and FeSn, at 1.7 and 2.6 times the measured."}, "notes": ["BoltzTraP2 interpolated the bands from 3120 irreducible k-points. The sums over the Fermi surface are at 300 K, without spin–orbit coupling. The plasma frequency is Drude's, unscreened. All electrons are taken to have one mean free path λ, which isn't calculated. Correlations that make electrons heavier are left out."], "values": {"plasma_frequency_eV": 3.03, "rms_fermi_velocity_1e5_m_per_s": 4.29, "resistivity_times_mean_free_path_1e-16_ohm_m2": 24.9, "lowest_plasma_frequency_eV": 2.38, "highest_plasma_frequency_eV": 3.38, "resistivity_times_mean_free_path_along_best_axis_1e-16_ohm_m2": 21.4, "resistivity_times_mean_free_path_along_worst_axis_1e-16_ohm_m2": 35.1}, "structure": {"cell": {"a": 14.044, "b": 8.141, "c": 10.472}, "sites": [["Ca", "8g", 0.1645, 0.1664, 0.25], ["Ir", "4a", 0, 0, 0], ["Ir", "8e", 0.3295, 0, 0], ["In", "4c", 0, 0.8868, 0.25], ["In", "8f", 0, 0.3301, 0.0619], ["In", "8g", 0.1114, 0.5517, 0.25], ["In", "16h", 0.1688, 0.1654, 0.574]], "relaxed_in": "r²SCAN", "starting_structure": "a guess, made by putting other elements into another crystal's structure, and relaxing or resizing it with learned potentials"}, "ground_state": {"method": "r²SCAN", "program": "dft", "energy_above_hull_meV_per_atom": 6, "magnetic_order": "none"}, "notes_on_the_results": {"notes": ["The plasma frequency is 3.38 eV along b, 3.25 along a and 2.38 along c, with a root mean square of 3.03. On their own k-mesh, these sums have 0.41 states per eV and atom at the Fermi level.", "The resistivity times λ is 21.4 × 10⁻¹⁶ Ω m² along b, 22.1 along a and 35.1 along c, with a harmonic mean of 24.9."]}, "run_times": {"this_property": ["r²SCAN single point with band energies, 15 runs (28 atoms, 96 k-points): from 30 s (bands at 32 k-points) to 5.0 min (bands at 320 k-points) on 16 vCPUs, summing to 40 min.", "BoltzTraP2, band interpolation and Boltzmann transport, 6 runs (28 atoms, 10 bands): from 4 s (32 irreducible k-points) to 62 s (3,120 irreducible k-points) on 4 vCPUs, summing to 92 s.", "Together these used 11 vCPU-hours."]}}